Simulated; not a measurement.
{"material": "P6/mmm BaAg₅(10-10) on Pbca PdS₂(001)", "family": "metals on semiconductors and insulators", "design": {"substrate": "PdS2", "film": "BaAg5", "fit": 1}, "method": "One abrupt interface between two stoichiometric slabs in vacuum, at 0 K, with the film strained to the substrate. Indices are on the axes of each space group's standard setting. Each crystal was relaxed beforehand in r²SCAN+rVV10 in VASP. The learned potential PET-MAD ranked its faces and endings, and with D3 chose the arrangement, and but for magnetic metals and some other magnets set the film's thinning and inner displacements and each slab's far face, which DFT holds as they are. r²SCAN+rVV10 in our DFT code (PAW, 480 eV, dipole correction) relaxed up to 6 Å on each side of the interface, and the same atoms of each slab alone, for up to three pairs of endings. The values are those of the pair with the highest work of separation less the cost of its two cuts, which is the potential's less what the bare slabs gain in DFT. Band edges are those of the unstrained bulk crystals in HSE06, plus any spin–orbit shift from r²SCAN in VASP, lined up by the atoms' potentials in each slab's middle, and followed to the interface along any field there.", "check_against_measurements": {"summary": "The barriers were compared with published measurements on 249 pairs, whatever face was measured and with a pair's two barriers related by its measured gap, and were 0.45 eV off for electrons and 0.53 for holes (root mean square), with the largest misses on wide gaps. Their differences between two substrates under one metal beat predicting none, though for electrons only narrowly without the gaps of over 5 eV, but those between two metals on one substrate didn't: they were 0.44 eV off against 0.38, though 70% of those measured at 0.2 eV or more had the right sign. The works were compared with those of 62 pairs, mostly from liquid drops on ceramics or glass and then raised by 28% (the median by which the solid metals' calculated surface energies exceed their liquids' measured surface tensions), and were 0.76 J/m² too high on average, most of all on nitrides, SiC and diamond, and their differences were worse than predicting none (1.04 against 0.54 J/m²). The dipole is unchecked. Where two metals' barriers were calculated to differ by 0.65 eV or more, the measured difference was typically a third of that, so a ranking of metals is the calculation's, and may not hold in real contacts. The 25 electron barriers that were calculated at 0.6 eV or less, with 1.5 eV or more for holes, were 0.5 eV too low on average. About a fifth of the library was added after this comparison: most of its magnets, ordered alloys and semimetals, every crystal of over 24 atoms, and those with Pr, Nd or a noble gas. Eleven electron barriers with those metals, seven of them Cr's, were then 0.77 eV off, or 0.43 without Cr on BN, which was 2.2 eV too low. Three more were stopped unfinished.", "properties": {"electron barrier": {"bar": "missed, with an error in a change of substrate of 0.63 eV, against a bar of 0.40 and 1.31 for predicting no change", "least_change_taken_as_resolved": "0.65 eV"}, "hole barrier": {"bar": "missed, with an error in a change of substrate of 0.80 eV, against a bar of 0.40 and 1.71 for predicting no change", "least_change_taken_as_resolved": "0.8 eV"}}, "failed": {"a barrier's change between two metals on one substrate": "an error of 0.44 eV, against a bar of 0.40 and 0.38 for predicting no change", "work of separation": "an error in a change of 1.04 J/m², against a bar of 0.45 and 0.54 for predicting no change"}}, "known_limit": "Against measurements of liquid metals on crystals with a gap, this method's works of separation did worse than predicting no change. They are those of ideal, clean faces, and can be many times the measured ones, above all on diamond, SiC and nitrides.", "warnings": ["Nothing tests how far the two crystals would react in time, or whether this interface could be grown. Other faces, endings or oxygen contents can give very different values."], "caution": "Some of these results are doubtful; see the notes after them.", "substrate": {"formula": "PdS2", "space_group": "Pbca", "lattice_lengths_A": [5.48, 5.559, 7.543], "face": "(001)", "cells_in_the_ending": 1, "outer_planes_before_relaxing": "S₂, Pd₂ at 0.6 Å, S₂ at 1.2 Å", "on_the_relaxed_bare_face": "each element's outermost atom lies at a depth of 0.0 Å for S and 0.7 Å for Pd", "hse06_gap_eV": 0.91, "r2scan_rvv10_gap_without_spin_orbit_coupling_eV": 0.12, "spin_orbit_coupling_included": true, "bare_ionisation_energy_eV": 5.36, "bare_electron_affinity_eV": 4.45}, "film": {"formula": "BaAg5", "space_group": "P6/mmm", "lattice_lengths_A": [5.825, 5.825, 4.541], "face": "(10-10)", "cells_in_the_ending": 1, "outer_planes_before_relaxing": "BaAg, Ag at 1.7 Å, Ag₂ at 2.5 Å", "on_the_relaxed_bare_face": "each element's outermost atom lies at a depth of 0.0 Å for Ba and 0.2 Å for Ag", "note": "The lattice lengths are the unstrained crystal's, and the bare levels the strained film's.", "bare_work_function_eV": 2.73}, "fit": "5 cells of BaAg₅(10-10) on 4 of PdS₂(001), with [1-210] along [010], in 121.8 Å² and 234 atoms; the film is strained by −3.5% and −4.6% in the plane and +5.5% along its normal", "values": {"electron_barrier_eV": 0.27, "hole_barrier_eV": 0.63, "work_of_separation_J_per_m2": 1.11, "shortest_distance_across_A": 2.4, "interface_dipole_eV": -1.99}, "standard_errors": {"electron_barrier_eV": 0.2, "hole_barrier_eV": 0.2, "interface_dipole_eV": 0.2}, "definitions": {"electron_barrier_eV": "The substrate's conduction edge less the Fermi level.", "hole_barrier_eV": "The Fermi level less the substrate's valence edge.", "work_of_separation_J_per_m2": "The energy to part the interface into two relaxed slabs, with the film still strained.", "shortest_distance_across_A": "The shortest distance between an atom of the substrate and one of the film.", "interface_dipole_eV": "How far joining raises the film's levels against the substrate's, from where a common vacuum level puts them.", "standard_errors": "Rough allowances for tied endings, a field in a slab, charge in r²SCAN's bands or a semimetal's gap on the k-mesh. They aren't statistical, and leave out the method's own error."}, "search": ["the learned potential PET-MAD, with D3's dispersion, relaxed 32 placings of 2 pairs of endings, and has a work of separation of 1.21 J/m² for this one", "PdS₂ ends, before relaxing and in one cell of its face, in S₂, Pd₂ at 0.6 Å, S₂ at 1.2 Å", "BaAg₅ ends, before relaxing and in one cell of its face, in BaAg, Ag at 1.7 Å, Ag₂ at 2.5 Å"], "other_endings": ["in the same DFT with BaAg₅ ending in Ag, Ag₂ at 0.8 Å, Ag at 1.7 Å, which ranks 0.40 J/m² behind: electron barrier 0.28 eV, hole barrier 0.63 eV, dipole −0.63 eV and work of separation 0.72 J/m², with a bare work function of 4.10 eV for BaAg₅ and Ag–S nearest across (its joined cell's furthest atom, of Ag, moved 0.24 Å; less sure, for charge in r²SCAN's own bands)"], "bonding": "shortest distance across 2.40 Å (Ag–S, the film's atom first); contacts within 1.17 times their covalent radii and 0.7 Å of both atoms' shortest: Ag–S 1.6 per nm² at 2.40–2.77 Å, Ba–S 9.8 per nm² at 2.96–3.62 Å, Ag–Pd 2.5 per nm² at 3.12–3.27 Å, Ba–Pd 5.7 per nm² at 3.19–3.65 Å", "structure": {"cell_A": [[0.0, 5.559, 0.0], [-21.92, 0.0, 0.0], [0.0, 0.0, 50.4]], "symbols": "S S Pd Pd S S S S Pd Pd S S S S Pd Pd S S S S Pd Pd S S S S Pd Pd S S S S Pd Pd S S S S Pd Pd S S S S Pd Pd S S S S Pd Pd S S S S Pd Pd S S S S Pd Pd S S S S Pd Pd S S S S Pd Pd S S S S Pd Pd S S S S Pd Pd S S S S Pd Pd S S S S Pd Pd S S S S Pd Pd S S S S Pd Pd S S S S Pd Pd S S S S Pd Pd S S S S Pd Pd S S S S Pd Pd S S S S Pd Pd S S Ag Ag Ag Ag Ba Ag Ag Ag Ag Ag Ba Ag Ag Ag Ag Ag Ba Ag Ag Ag Ag Ag Ba Ag Ag Ag Ag Ag Ba Ag Ag Ag Ag Ag Ba Ag Ag Ag Ag Ag Ba Ag Ag Ag Ag Ag Ba Ag Ag Ag Ag Ag Ba Ag Ag Ag Ag Ag Ba Ag Ag Ag Ag Ag Ba Ag Ag Ag Ag Ag Ba Ag Ag Ag Ag Ag Ba Ag Ag Ag Ag Ag Ba Ag Ag Ag Ag Ag Ba Ag", "substrate_atoms": 144, "positions_from_the_learned_potential_A": [[-11.53, 4.93, 7.01], [-13.13, 2.15, 7.01], [-13.69, 5.54, 7.66], [-16.45, 2.76, 7.66], [-15.86, 0.6, 8.25], [-14.28, 3.38, 8.24], [-13.12, 0.61, 10.76], [-11.54, 3.39, 10.76], [-16.44, 0.0, 11.36], [-13.7, 2.78, 11.36], [-14.27, 4.95, 11.98], [-15.87, 2.17, 11.98], [-11.53, 4.95, 14.52], [-13.13, 2.17, 14.52], [-13.7, 0.0, 15.13], [-16.44, 2.78, 15.13], [-15.87, 0.61, 15.75], [-14.27, 3.39, 15.75], [-13.13, 0.61, 18.29], [-11.53, 3.39, 18.29], [-16.44, 0.0, 18.91], [-13.7, 2.78, 18.91], [-14.27, 4.95, 19.52], [-15.87, 2.17, 19.52], [-11.53, 4.95, 22.06], [-13.13, 2.17, 22.06], [-13.7, 0.0, 22.66], [-16.44, 2.78, 22.66], [-15.86, 0.62, 23.29], [-14.28, 3.4, 23.29], [-13.11, 0.64, 25.75], [-11.53, 3.45, 25.75], [-16.42, 0.05, 26.45], [-13.71, 2.82, 26.3], [-14.27, 4.95, 26.99], [-15.83, 2.22, 27.05], [-6.05, 4.93, 7.01], [-7.65, 2.15, 7.01], [-8.21, 5.54, 7.66], [-10.97, 2.76, 7.66], [-10.38, 0.6, 8.25], [-8.8, 3.38, 8.24], [-7.64, 0.61, 10.76], [-6.06, 3.39, 10.76], [-10.96, 0.0, 11.36], [-8.22, 2.78, 11.36], [-8.79, 4.95, 11.98], [-10.39, 2.17, 11.98], [-6.05, 4.95, 14.52], [-7.65, 2.17, 14.52], [-8.22, 0.0, 15.13], [-10.96, 2.78, 15.13], [-10.39, 0.61, 15.75], [-8.79, 3.39, 15.75], [-7.65, 0.61, 18.29], [-6.05, 3.39, 18.29], [-10.96, 0.0, 18.91], [-8.22, 2.78, 18.91], [-8.79, 4.95, 19.52], [-10.39, 2.17, 19.52], [-6.05, 4.95, 22.06], [-7.65, 2.17, 22.06], [-8.22, 5.56, 22.67], [-10.96, 2.78, 22.66], [-10.38, 0.62, 23.3], [-8.8, 3.4, 23.29], [-7.7, 0.7, 25.82], [-6.15, 3.52, 25.71], [-10.99, 0.04, 26.51], [-8.26, 2.85, 26.52], [-8.8, 5.01, 27.09], [-10.47, 2.24, 27.04], [-0.57, 4.93, 7.01], [-2.17, 2.15, 7.01], [-2.73, 5.54, 7.66], [-5.49, 2.76, 7.66], [-4.9, 0.6, 8.25], [-3.32, 3.38, 8.24], [-2.16, 0.61, 10.76], [-0.58, 3.39, 10.76], [-5.48, 0.0, 11.36], [-2.74, 2.78, 11.36], [-3.31, 4.95, 11.98], [-4.91, 2.17, 11.98], [-0.57, 4.95, 14.52], [-2.17, 2.17, 14.52], [-2.74, 0.0, 15.13], [-5.48, 2.78, 15.13], [-4.91, 0.61, 15.75], [-3.31, 3.39, 15.75], [-2.17, 0.61, 18.29], [-0.57, 3.39, 18.29], [-5.48, 0.0, 18.91], [-2.74, 2.78, 18.91], [-3.31, 4.95, 19.52], [-4.91, 2.17, 19.52], [-0.57, 4.95, 22.06], [-2.17, 2.17, 22.06], [-2.74, 5.56, 22.67], [-5.48, 2.78, 22.66], [-4.9, 0.62, 23.29], [-3.32, 3.4, 23.29], [-2.2, 0.79, 25.84], [-0.64, 3.53, 25.74], [-5.5, 0.12, 26.33], [-2.75, 2.95, 26.54], [-3.34, 5.12, 27.11], [-4.95, 2.31, 26.87], [-17.01, 4.93, 7.01], [-18.61, 2.15, 7.01], [-19.17, 5.54, 7.66], [-0.01, 2.76, 7.66], [-21.34, 0.6, 8.25], [-19.76, 3.38, 8.24], [-18.6, 0.61, 10.76], [-17.02, 3.39, 10.76], [0.0, 0.0, 11.36], [-19.18, 2.78, 11.36], [-19.75, 4.95, 11.98], [-21.35, 2.17, 11.98], [-17.01, 4.95, 14.52], [-18.61, 2.17, 14.52], [-19.18, 0.0, 15.13], [0.0, 2.78, 15.13], [-21.35, 0.61, 15.75], [-19.75, 3.39, 15.75], [-18.61, 0.61, 18.29], [-17.01, 3.39, 18.29], [0.0, 0.0, 18.91], [-19.18, 2.78, 18.91], [-19.75, 4.95, 19.52], [-21.35, 2.17, 19.52], [-17.01, 4.95, 22.06], [-18.61, 2.17, 22.06], [-19.18, 0.0, 22.66], [-21.92, 2.78, 22.66], [-21.33, 0.62, 23.28], [-19.76, 3.4, 23.29], [-18.57, 0.72, 25.83], [-16.99, 3.46, 25.82], [-21.91, 0.14, 26.25], [-19.16, 2.9, 26.4], [-19.81, 5.06, 27.03], [-21.32, 2.31, 26.88], [-13.7, 1.13, 43.39], [-15.89, 2.5, 42.54], [-15.89, 5.32, 42.55], [-13.7, 3.91, 41.82], [-13.7, 1.13, 40.02], [-15.89, 3.91, 39.98], [-13.69, 3.91, 38.25], [-15.88, 5.3, 37.36], [-15.88, 2.52, 37.36], [-13.69, 1.13, 36.48], [-13.69, 3.91, 34.7], [-15.88, 1.13, 34.7], [-13.71, 1.15, 32.91], [-15.86, 2.55, 31.98], [-15.89, 5.35, 32.0], [-13.68, 4.03, 31.16], [-13.47, 1.33, 29.19], [-15.88, 4.09, 29.44], [-18.08, 1.13, 43.39], [-20.27, 2.5, 42.54], [-20.27, 5.32, 42.55], [-18.08, 3.91, 41.82], [-18.08, 1.13, 40.02], [-20.27, 3.91, 39.98], [-18.08, 3.91, 38.25], [-20.27, 5.3, 37.36], [-20.27, 2.52, 37.36], [-18.08, 1.13, 36.48], [-18.08, 3.91, 34.7], [-20.27, 1.13, 34.7], [-18.07, 1.14, 32.88], [-20.26, 2.48, 32.01], [-20.28, 5.28, 32.01], [-18.07, 3.93, 31.17], [-18.11, 1.17, 29.14], [-20.31, 3.83, 29.49], [-0.54, 1.13, 43.39], [-2.73, 2.5, 42.54], [-2.73, 5.32, 42.55], [-0.54, 3.91, 41.82], [-0.55, 1.13, 40.02], [-2.73, 3.91, 39.98], [-0.54, 3.91, 38.25], [-2.73, 5.3, 37.36], [-2.73, 2.52, 37.36], [-0.54, 1.13, 36.48], [-0.54, 3.91, 34.7], [-2.73, 1.13, 34.7], [-0.53, 1.11, 32.91], [-2.73, 2.44, 32.07], [-2.72, 5.23, 32.08], [-0.56, 3.81, 31.18], [-0.82, 0.93, 29.21], [-2.8, 3.67, 29.51], [-4.93, 1.13, 43.39], [-7.12, 2.5, 42.54], [-7.12, 5.32, 42.55], [-4.93, 3.91, 41.82], [-4.93, 1.13, 40.02], [-7.12, 3.91, 39.98], [-4.92, 3.91, 38.25], [-7.12, 5.3, 37.36], [-7.12, 2.52, 37.36], [-4.92, 1.13, 36.48], [-4.92, 3.91, 34.7], [-7.12, 1.13, 34.7], [-4.91, 1.1, 32.98], [-7.12, 2.5, 32.13], [-7.11, 5.28, 32.13], [-4.94, 3.84, 31.29], [-4.99, 0.99, 29.53], [-7.13, 3.84, 29.5], [-9.31, 1.13, 43.39], [-11.5, 2.5, 42.54], [-11.5, 5.32, 42.55], [-9.31, 3.91, 41.82], [-9.32, 1.13, 40.02], [-11.5, 3.91, 39.98], [-9.31, 3.91, 38.25], [-11.5, 5.3, 37.36], [-11.5, 2.52, 37.36], [-9.31, 1.13, 36.48], [-9.31, 3.91, 34.7], [-11.5, 1.13, 34.7], [-9.33, 1.15, 32.98], [-11.54, 2.57, 32.06], [-11.5, 5.36, 32.07], [-9.31, 3.94, 31.32], [-9.2, 1.19, 29.54], [-11.4, 4.14, 29.46]], "relaxed_positions_A": [[-11.53, 4.93, 7.01], [-13.13, 2.15, 7.01], [-13.69, 5.54, 7.66], [-16.45, 2.76, 7.66], [-15.86, 0.6, 8.25], [-14.28, 3.38, 8.24], [-13.12, 0.61, 10.76], [-11.54, 3.39, 10.76], [-16.44, 0.0, 11.36], [-13.7, 2.78, 11.36], [-14.27, 4.95, 11.98], [-15.87, 2.17, 11.98], [-11.53, 4.95, 14.52], [-13.13, 2.17, 14.52], [-13.7, 0.0, 15.13], [-16.44, 2.78, 15.13], [-15.87, 0.61, 15.75], [-14.27, 3.39, 15.75], [-13.13, 0.61, 18.29], [-11.53, 3.39, 18.29], [-16.44, 0.0, 18.91], [-13.7, 2.78, 18.91], [-14.27, 4.95, 19.52], [-15.87, 2.17, 19.52], [-11.53, 4.95, 22.06], [-13.13, 2.17, 22.06], [-13.7, 0.0, 22.66], [-16.44, 2.78, 22.68], [-15.85, 0.62, 23.27], [-14.28, 3.4, 23.29], [-13.09, 0.74, 25.67], [-11.49, 3.49, 25.78], [-16.43, 0.26, 26.3], [-13.73, 2.92, 26.2], [-14.3, 5.08, 26.85], [-15.9, 2.42, 26.97], [-6.05, 4.93, 7.01], [-7.65, 2.15, 7.01], [-8.21, 5.54, 7.66], [-10.97, 2.76, 7.66], [-10.38, 0.6, 8.25], [-8.8, 3.38, 8.24], [-7.64, 0.61, 10.76], [-6.06, 3.39, 10.76], [-10.96, 0.0, 11.36], [-8.22, 2.78, 11.36], [-8.79, 4.95, 11.98], [-10.39, 2.17, 11.98], [-6.05, 4.95, 14.52], [-7.65, 2.17, 14.52], [-8.22, 0.0, 15.13], [-10.96, 2.78, 15.13], [-10.39, 0.61, 15.75], [-8.79, 3.39, 15.75], [-7.65, 0.61, 18.29], [-6.05, 3.39, 18.29], [-10.96, 0.0, 18.91], [-8.22, 2.78, 18.91], [-8.79, 4.95, 19.52], [-10.39, 2.17, 19.52], [-6.05, 4.95, 22.06], [-7.65, 2.17, 22.06], [-8.22, 5.56, 22.68], [-10.96, 2.78, 22.68], [-10.38, 0.61, 23.3], [-8.8, 3.39, 23.3], [-7.73, 0.69, 25.84], [-6.15, 3.46, 25.62], [-11.0, 0.09, 26.55], [-8.25, 2.83, 26.57], [-8.78, 5.0, 27.16], [-10.53, 2.31, 27.16], [-0.57, 4.93, 7.01], [-2.17, 2.15, 7.01], [-2.73, 5.54, 7.66], [-5.49, 2.76, 7.66], [-4.9, 0.6, 8.25], [-3.32, 3.38, 8.24], [-2.16, 0.61, 10.76], [-0.58, 3.39, 10.76], [-5.48, 0.0, 11.36], [-2.74, 2.78, 11.36], [-3.31, 4.95, 11.98], [-4.91, 2.17, 11.98], [-0.57, 4.95, 14.52], [-2.17, 2.17, 14.52], [-2.74, 0.0, 15.13], [-5.48, 2.78, 15.13], [-4.91, 0.61, 15.75], [-3.31, 3.39, 15.75], [-2.17, 0.61, 18.29], [-0.57, 3.39, 18.29], [-5.48, 0.0, 18.91], [-2.74, 2.78, 18.91], [-3.31, 4.95, 19.52], [-4.91, 2.17, 19.52], [-0.57, 4.95, 22.06], [-2.17, 2.17, 22.06], [-2.74, 5.56, 22.68], [-5.48, 2.78, 22.69], [-4.91, 0.61, 23.31], [-3.31, 3.39, 23.3], [-2.18, 0.7, 25.8], [-0.55, 3.4, 25.65], [-5.5, 0.05, 26.23], [-2.7, 2.86, 26.46], [-3.29, 5.02, 27.13], [-4.93, 2.25, 26.72], [-17.01, 4.93, 7.01], [-18.61, 2.15, 7.01], [-19.17, 5.54, 7.66], [-0.01, 2.76, 7.66], [-21.34, 0.6, 8.25], [-19.76, 3.38, 8.24], [-18.6, 0.61, 10.76], [-17.02, 3.39, 10.76], [0.0, 0.0, 11.36], [-19.18, 2.78, 11.36], [-19.75, 4.95, 11.98], [-21.35, 2.17, 11.98], [-17.01, 4.95, 14.52], [-18.61, 2.17, 14.52], [-19.18, 0.0, 15.13], [0.0, 2.78, 15.13], [-21.35, 0.61, 15.75], [-19.75, 3.39, 15.75], [-18.61, 0.61, 18.29], [-17.01, 3.39, 18.29], [0.0, 0.0, 18.91], [-19.18, 2.78, 18.91], [-19.75, 4.95, 19.52], [-21.35, 2.17, 19.52], [-17.01, 4.95, 22.06], [-18.61, 2.17, 22.06], [-19.17, 0.01, 22.71], [-21.92, 2.78, 22.69], [-21.35, 0.6, 23.31], [-19.75, 3.4, 23.29], [-18.48, 0.96, 25.47], [-17.09, 3.68, 25.79], [-21.88, 0.0, 26.17], [-19.18, 2.99, 26.37], [-20.06, 4.87, 27.57], [-21.27, 2.14, 26.77], [-13.73, 1.1, 43.38], [-15.92, 2.47, 42.54], [-15.92, 5.29, 42.54], [-13.73, 3.88, 41.81], [-13.74, 1.1, 40.02], [-15.92, 3.88, 39.98], [-13.73, 3.88, 38.24], [-15.92, 5.27, 37.36], [-15.92, 2.49, 37.36], [-13.73, 1.1, 36.47], [-13.73, 3.88, 34.7], [-15.92, 1.1, 34.7], [-13.73, 1.13, 32.9], [-15.86, 2.54, 31.98], [-15.89, 5.33, 31.95], [-13.68, 4.0, 31.09], [-13.49, 1.32, 29.13], [-15.88, 4.03, 29.43], [-18.12, 1.1, 43.38], [-20.31, 2.47, 42.54], [-20.31, 5.29, 42.54], [-18.12, 3.88, 41.81], [-18.12, 1.1, 40.02], [-20.31, 3.88, 39.98], [-18.11, 3.88, 38.24], [-20.31, 5.27, 37.36], [-20.31, 2.49, 37.36], [-18.11, 1.1, 36.47], [-18.11, 3.88, 34.7], [-20.31, 1.1, 34.7], [-18.07, 1.1, 32.84], [-20.29, 2.42, 32.06], [-20.31, 5.22, 32.12], [-18.08, 3.9, 31.2], [-18.13, 1.18, 28.95], [-20.38, 3.77, 29.68], [-0.58, 1.1, 43.38], [-2.77, 2.47, 42.54], [-2.77, 5.29, 42.54], [-0.58, 3.88, 41.81], [-0.59, 1.1, 40.02], [-2.77, 3.88, 39.98], [-0.58, 3.88, 38.24], [-2.77, 5.27, 37.36], [-2.77, 2.49, 37.36], [-0.58, 1.1, 36.47], [-0.58, 3.88, 34.7], [-2.77, 1.1, 34.7], [-0.6, 1.06, 32.87], [-2.82, 2.41, 32.04], [-2.81, 5.21, 32.05], [-0.63, 3.76, 31.29], [-0.79, 0.84, 29.14], [-2.81, 3.64, 29.48], [-4.97, 1.1, 43.38], [-7.16, 2.47, 42.54], [-7.16, 5.29, 42.54], [-4.97, 3.88, 41.81], [-4.97, 1.1, 40.02], [-7.16, 3.88, 39.98], [-4.96, 3.88, 38.24], [-7.15, 5.27, 37.36], [-7.15, 2.49, 37.36], [-4.96, 1.1, 36.47], [-4.96, 3.88, 34.7], [-7.15, 1.1, 34.7], [-4.97, 1.08, 32.96], [-7.16, 2.49, 32.11], [-7.14, 5.27, 32.08], [-5.0, 3.81, 31.19], [-5.05, 0.98, 29.41], [-7.2, 3.82, 29.43], [-9.35, 1.1, 43.38], [-11.54, 2.47, 42.54], [-11.54, 5.29, 42.54], [-9.35, 3.88, 41.81], [-9.35, 1.1, 40.02], [-11.54, 3.88, 39.98], [-9.35, 3.88, 38.24], [-11.54, 5.27, 37.36], [-11.54, 2.49, 37.36], [-9.35, 1.1, 36.47], [-9.35, 3.88, 34.7], [-11.54, 1.1, 34.7], [-9.36, 1.12, 32.96], [-11.56, 2.54, 32.05], [-11.53, 5.33, 32.04], [-9.34, 3.92, 31.3], [-9.24, 1.17, 29.57], [-11.39, 4.1, 29.41]], "largest_force_eV_per_A": 0.052}, "notes_on_the_results": {"warnings": ["The Fermi level has reached r²SCAN's own conduction band, whose carriers hold it back, so the barriers are less sure. The edges are read just behind the relaxed atoms."]}, "run_times": ["structure search with the learned potential PET-MAD and D3 (234 atoms): 357 s on 16 vCPUs (AMD EPYC).", "r²SCAN+rVV10 potentials and edges of a bulk crystal in our DFT code (12 atoms): 5 s on 16 vCPUs (AMD EPYC).", "HSE06 band edges of a bulk crystal in our DFT code (12 atoms): 8 s on 16 vCPUs (AMD EPYC).", "r²SCAN+rVV10 relaxation of a slab in our DFT code, 2 runs (234 atoms): 1,356 to 3,221 s each on 60 vCPUs (Intel Xeon).", "r²SCAN+rVV10 single point of a slab in our DFT code, 2 runs (234 atoms): 411 to 580 s each on 60 vCPUs (AMD EPYC, Intel Xeon).", "r²SCAN+rVV10 relaxation of a slab in our DFT code, 3 runs (90 to 144 atoms): 105 to 368 s each on 16 vCPUs (Intel Xeon).", "r²SCAN+rVV10 single point of a slab in our DFT code, 3 runs (90 to 144 atoms): 106 to 357 s each on 16 vCPUs (AMD EPYC, Intel Xeon)."]}